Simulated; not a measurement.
{"formula": "La3MgAlTe7", "space_group": "P6_3", "property": "orbital make-up of the electronic states", "method": {"name": "r²SCAN+rVV10, with Löwdin's projections of the states", "program": "our DFT code", "known_error": "In our tests on 61 crystals, our DFT code and VASP agreed within 0.05 eV on a centre and 1 point on a share nine times in ten, but another choice of orbitals often changes a share by 10 to 60% of itself, and typically moves a centre by 0.1 eV, or by 0.3 for an early metal's d and 0.7 for a metal's p."}, "notes": ["Our DFT code projects the states on free atoms' orbitals, made orthogonal by Löwdin's method, and our own script averages over energy, so counts and shares are approximate.", "A shell's centre is the mean energy of the middle 80% of its filled states, over all its element's atoms, and its marks are the means around their 10% and 90% points. Its count includes its share of the bonds, so a formally empty shell has one too.", "Energies are from the valence-band top, and states are counted down to −12 eV, or −17 for La 5d, Al 3p, Te 5s and Te 5p. A shell may have gaps between its marks, so its centre is a mean and needn't be a level. Weight in a distant band can pull a mark far out, and the centre too.", "The shares of the highest filled and the lowest empty state are means over any states that are degenerate with them. Those within 0.3 eV can differ, since a flatter band nearby can outweigh that state.", "The rest of the states lies in shells that aren't named, such as most elements' outer s, or in no orbital, as between the atoms. Most metals' empty p shells aren't projected on, so their neighbours' counts and shares take in part of that weight.", "The d shell of La is wide enough to take in part of the neighbours' states, so its weight in the filled states can be too high.", "The f shell of La is empty in the free atom, so its count is mixed in from other states, and its weight in the filled states depends much on the projection.", "r²SCAN puts the empty f levels of La too low, so their share of the lowest empty states can be too high.", "These states are calculated without spin–orbit coupling, which would split Te 5p.", "The remaining notes are on the crystal's structure and ground state.", "The gap in r²SCAN+rVV10 is typically 20 to 30% too narrow, by our tests.", "With spin–orbit coupling a gap in r²SCAN+rVV10 is usually too narrow, so it needn't be nearer the real one than the gap without."], "caution": "The crystal's structure or ground state is in some doubt; see the notes after the results.", "values": {"filled_shells": {"La 5d": {"electrons_per_atom": 1.9, "centre_eV": null, "lower_mark_eV": null, "upper_mark_eV": -1.0}, "La 4f": {"electrons_per_atom": 0.2, "centre_eV": -1.35, "lower_mark_eV": -3.9, "upper_mark_eV": -0.5}, "Al 3p": {"electrons_per_atom": 1.8, "centre_eV": null, "lower_mark_eV": null, "upper_mark_eV": -1.4}, "Te 5s": {"electrons_per_atom": 1.7, "centre_eV": -10.54, "lower_mark_eV": -11.1, "upper_mark_eV": -8.9}, "Te 5p": {"electrons_per_atom": 4.6, "centre_eV": -2.06, "lower_mark_eV": -3.8, "upper_mark_eV": -0.7}}, "shares_within_0.3_eV_of_the_valence_band_top_percent": {"Te 5p": 87, "La 5d": 5, "La 4f": 4, "Al 3p": 1, "Te 5s": 1, "the rest": 3}, "shares_within_0.3_eV_of_the_conduction_band_bottom_percent": {"La 5d": 53, "La 4f": 26, "Te 5p": 5, "Al 3p": 2, "Te 5s": 2, "the rest": 13}, "shares_of_the_highest_filled_state_percent": {"Te 5p": 84, "La 5d": 9, "La 4f": 3, "the rest": 3}, "shares_of_the_lowest_empty_state_percent": {"La 5d": 36, "La 4f": 19, "Te 5p": 6, "Al 3p": 3, "Te 5s": 2, "the rest": 34}}, "structure": {"cell": {"a": 11.243, "c": 6.983}, "sites": [["La", "6c", 0.1565, 0.3762, 0], ["Mg", "2a", 0, 0, 0.3038], ["Al", "2b", "1/3", "2/3", 0.4111], ["Te", "2b", "1/3", "2/3", 0.7827], ["Te", "6c", 0.1051, 0.2469, 0.5631], ["Te", "6c", 0.0862, 0.565, 0.2707]], "relaxed_in": "r²SCAN+rVV10", "starting_structure": "a guess, made by putting other elements into another crystal's structure, and relaxing or resizing it with learned potentials"}, "ground_state": {"method": "r²SCAN+rVV10", "program": "our DFT code", "energy_above_hull_meV_per_atom": 0, "magnetic_order": "none"}, "notes_on_the_results": {"notes": ["Part of La 5d lies far down, among the s bands, which pull its lower mark down to −9.0 eV, and can pull its centre too, which comes out at −2.75 eV, so neither is given as a value.", "Part of Al 3p lies far down, among the s bands, which pull its lower mark down to −10.6 eV, and can pull its centre too, which comes out at −4.88 eV, so neither is given as a value.", "The remaining notes are on the crystal's structure and ground state.", "The ground state's band edges weren't searched for again with spin–orbit coupling, so its gap with that may be too wide."]}, "run_times": {"this_property": ["Our DFT code, r²SCAN+rVV10 single point with density of states (24 atoms, 36 k-points, 288-point k-mesh for the density of states): 2.5 min on 16 vCPUs (AMD EPYC)."]}}